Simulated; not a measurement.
{"series": "Pairs of Mg on a site of Cu with a defect on a site of O in cuprite Cu2O, at the charge -1", "what_changes": "the partner", "about": "These values are gathered from the members' own records, and the series may have further members that aren't given here. A pair of members is compared in the methods that have both. The methods disagree on it if two put it in opposite orders, each by more than any stated margin, and it's otherwise too close to tell if one is within that margin. Signs are counted likewise. A percentage is null where the mean size is within the margin. Agreement between methods doesn't show that they're right.", "quantities": [{"quantity": "the relaxation volume with the Fermi level tied to the valence band's edge, in Å³", "methods_and_checks": ["Plane-wave PAW DFT, from supercells' stresses, with each method on its own lattice. Against measurements, and as a share of their mean size, HSE06 missed the volumes of 12 dopants in Si, Ge, GaAs and diamond by 20% on average, the pressure shifts of 16 levels in Si, Ge, GaAs and InP by 19%, and the traceless dipoles of 6 defects in Si and diamond by 26%, with every clear sign right. Most of those levels' shifts are largely the band's own. No other host was checked, and so no oxide or nitride."], "members": [{"member": "Cl on a site of O", "HSE06": -3.3, "DD-r²SCAN": -6.9, "r²SCAN": -8.9}, {"member": "a vacancy of O", "HSE06": -24.7, "DD-r²SCAN": -28.1, "r²SCAN": -29.4}], "agreement": {"margin": 0.7, "all methods": {"on_each_member's_sign": {"agree": 2, "disagree": 0}, "on_each_pair's_order": {"agree": 1, "disagree": 0}}, "DD-r²SCAN against HSE06": {"on_each_member's_sign": {"agree": 2, "disagree": 0}, "on_each_pair's_order": {"agree": 1, "disagree": 0}, "mean_difference": -3.5, "mean_absolute_difference_as_percent_of_the_mean_size": 25.0, "mean_absolute_difference_in_changes_between_members_as_percent_of_their_mean_size": 0.9}, "r²SCAN against HSE06": {"on_each_member's_sign": {"agree": 2, "disagree": 0}, "on_each_pair's_order": {"agree": 1, "disagree": 0}, "mean_difference": -5.15, "mean_absolute_difference_as_percent_of_the_mean_size": 36.8, "mean_absolute_difference_in_changes_between_members_as_percent_of_their_mean_size": 4.2}}}]}